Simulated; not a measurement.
{"material": "Fm-3m CrN(100) on I4₁/amd ScPO₄(110)", "family": "junctions of semiconductors and insulators", "design": {"substrate": "ScPO4", "film": "CrN", "fit": 1}, "method": "One abrupt interface between two stoichiometric slabs in vacuum, at 0 K, with the film strained to the substrate. Indices are on the axes of each space group's standard setting. Each crystal was relaxed beforehand in r²SCAN+rVV10 in VASP. The learned potential PET-MAD ranked its faces and endings, and with D3 chose the arrangement, and but for magnetic metals and some other magnets set the film's thinning and inner displacements and each slab's far face, which DFT holds as they are. r²SCAN+rVV10 in our DFT code (PAW, 480 eV, dipole correction) relaxed up to 6 Å on each side of the interface, and the same atoms of each slab alone, for up to three pairs of endings. The values are those of the pair with the highest work of separation less the cost of its two cuts, which is the potential's less what the bare slabs gain in DFT. Band edges are those of the unstrained bulk crystals in HSE06, plus any spin–orbit shift from r²SCAN in VASP, lined up by the atoms' potentials in each slab's middle, and followed to the interface along any field there.", "check_against_measurements": {"summary": "The valence offsets were compared with published measurements on 103 pairs, whatever face was measured, and the conduction offsets on 40, many of them derived from measured gaps. They were 0.91 and 0.93 eV off (root mean square). Half of the valence offsets were within 0.38 eV, but 19 missed by over 1 eV, and the worst by 3.9 eV. Sorted afterwards, those with a face that is said to be made neutral by a partly filled plane, or with a warning of a field, did no better than predicting no change, and those with a gap of over 6 eV were about 1.2 eV off. The work and the dipole are unchecked. About a fifth of the library was added after this comparison: most of its magnets, ordered alloys and semimetals, every crystal of over 24 atoms, and those with Pr, Nd or a noble gas.", "properties": {"valence offset": {"bar": "missed, with a mean error in a change of 0.92 eV, against a bar of 0.35 and 1.76 for predicting no change", "least_change_taken_as_resolved": "0.95 eV"}, "conduction offset": {"bar": "missed, with a mean error in a change of 0.70 eV, against a bar of 0.35 and 1.42 for predicting no change", "least_change_taken_as_resolved": "0.95 eV"}}}, "known_limit": "Our DFT code often warns that a k-mesh, which is shifted off Γ, lacks the crystal's symmetry. For 107 bulk crystals with that warning, the HSE06 gaps were within 0.1 eV of VASP's. Its effect on the slabs is untested.", "warnings": ["Real CrN has another antiferromagnetic order than this one.", "HSE06 can miss a magnet's gap by over 1 eV. It makes those of iron(III)'s and chromium(III)'s oxides too wide, and those of manganese(II)'s compounds too narrow.", "Nothing tests how far the two crystals would react in time, or whether this interface could be grown. Other faces, endings or oxygen contents can give very different values."], "substrate": {"formula": "ScPO4", "space_group": "I4_1/amd", "lattice_lengths_A": [6.562, 6.562, 5.797], "face": "(110)", "cells_in_the_ending": 1, "outer_planes_before_relaxing": "O₂, ScP at 0.8 Å, O₂ at 1.7 Å, O₂ at 2.3 Å", "on_the_relaxed_bare_face": "each element's outermost atom lies at a depth of 0.0 Å for O, 0.8 Å for P and 1.0 Å for Sc", "hse06_gap_eV": 6.71, "r2scan_rvv10_gap_without_spin_orbit_coupling_eV": 5.22, "spin_orbit_coupling_included": false, "bare_ionisation_energy_eV": 9.3, "bare_electron_affinity_eV": 2.59}, "film": {"formula": "CrN", "space_group": "Fm-3m", "lattice_lengths_A": [4.15, 4.15, 4.15], "face": "(100)", "cells_in_the_ending": 1, "outer_planes_before_relaxing": "Cr₂N₂, Cr₂N₂ at 2.1 Å", "on_the_relaxed_bare_face": "each element's outermost atom lies at a depth of 0.0 Å for N and 0.0 Å for Cr", "space_group_note": "The group is that without the spins. The cell was relaxed in a magnetic order of lower symmetry.", "note": "The lattice lengths are the unstrained crystal's, and the bare levels the strained film's.", "hse06_gap_eV": 1.62, "r2scan_rvv10_gap_without_spin_orbit_coupling_eV": 0.29, "spin_orbit_coupling_included": false, "bare_ionisation_energy_eV": 5.03, "bare_electron_affinity_eV": 3.42}, "fit": "3 cells of CrN(100) on 2 of ScPO₄(110), with [01-1] along [001], in 53.8 Å² and 228 atoms; the film is strained by +3.6% and +0.5% in the plane and −2.3% along its normal", "values": {"valence_offset_eV": 3.87, "conduction_offset_eV": -1.22, "work_of_separation_J_per_m2": 0.88, "shortest_distance_across_A": 2.12, "interface_dipole_eV": -0.4, "alignment": "straddling (type I), with the lower conduction edge in CrN and the higher valence edge in CrN"}, "standard_errors": {}, "definitions": {"valence_offset_eV": "The film's valence edge less the substrate's.", "conduction_offset_eV": "The film's conduction edge less the substrate's.", "work_of_separation_J_per_m2": "The energy to part the interface into two relaxed slabs, with the film still strained.", "shortest_distance_across_A": "The shortest distance between an atom of the substrate and one of the film.", "interface_dipole_eV": "How far joining raises the film's levels against the substrate's, from where a common vacuum level puts them."}, "search": ["the learned potential PET-MAD, with D3's dispersion, relaxed 32 placings, and has a work of separation of 0.78 J/m² for this one", "ScPO₄ ends, before relaxing and in one cell of its face, in O₂, ScP at 0.8 Å, O₂ at 1.7 Å, O₂ at 2.3 Å", "CrN ends, before relaxing and in one cell of its face, in Cr₂N₂, Cr₂N₂ at 2.1 Å", "the potential has no spin, and was given Al in place of Cr", "in the search, magnetic CrN kept its bulk's structure throughout"], "other_endings": [], "bonding": "shortest distance across 2.12 Å (Cr–O, the film's atom first); contacts within 1.17 times their covalent radii and 0.7 Å of both atoms' shortest: Cr–O 7.4 per nm² at 2.12–2.13 Å, N–Sc 1.9 per nm² at 2.41 Å", "magnetism": ["bulk CrN is antiferromagnetic, with 2.8 µB on Cr, which came lowest from 3 collinear starts in VASP's r²SCAN before it was relaxed, by 23 meV for each magnetic atom; longer and non-collinear orders weren't tried, and the real crystal's may differ", "in our DFT code's spheres, which differ from VASP's, its magnetic atoms nearest the interface have 2.3 to 2.4 µB on Cr, against 2.3 µB on Cr at the bare face; inside the slab they have 2.3 to 2.4 µB on Cr", "CrN's cells are counted as magnetic ones, and its slab's moments needn't cancel", "with spins started as in the bulk, the joined cell has 0.0 µB, and its parts 0.0"], "moments_of_the_structures_atoms_bohr_magnetons": [-0.0, 0.0, 0.0, 0.0, 0.0, -0.0, 0.0, 0.0, 0.0, 0.0, -0.0, -0.0, -0.0, 0.0, -0.0, -0.0, -0.0, -0.0, 0.0, -0.0, -0.0, 0.0, -0.0, 0.0, 0.0, -0.0, 0.0, 0.0, -0.0, -0.0, 0.0, -0.0, -0.0, 0.0, -0.0, 0.0, -0.0, 0.0, -0.0, 0.0, -0.0, -0.0, 0.0, -0.0, 0.0, -0.0, -0.01, 0.0, 0.0, -0.0, 0.0, 0.0, -0.0, 0.0, -0.0, -0.0, 0.0, 0.0, 0.0, -0.0, 0.0, -0.0, 0.0, 0.0, 0.0, 0.0, 0.0, 0.0, 0.0, -0.0, 0.0, -0.0, -0.0, 0.0, -0.0, -0.0, -0.0, 0.0, -0.0, 0.0, 0.0, -0.0, -0.0, 0.0, -0.0, 0.0, 0.0, -0.0, 0.0, 0.0, 0.0, -0.0, -0.0, 0.0, 0.0, -0.0, 2.41, 0.0, -2.41, -0.0, 2.33, 0.04, -2.33, -0.04, 2.34, 0.0, -2.34, -0.0, 2.34, -0.0, -2.34, 0.0, 2.34, 0.0, -2.34, -0.0, 2.34, 0.0, -2.34, -0.0, 2.34, 0.0, -2.34, 0.0, 2.34, -0.0, -2.34, 0.0, 2.37, -0.0, -2.38, -0.0, 2.34, -0.02, -2.29, 0.01, 2.39, 0.0, -2.26, -0.0, 2.41, 0.0, -2.41, -0.0, 2.33, 0.04, -2.33, -0.04, 2.34, 0.0, -2.34, -0.0, 2.34, -0.0, -2.34, 0.0, 2.34, 0.0, -2.34, -0.0, 2.34, -0.0, -2.34, -0.0, 2.34, -0.0, -2.34, 0.0, 2.34, -0.0, -2.35, 0.0, 2.38, -0.01, -2.36, -0.0, 2.36, -0.04, -2.28, 0.02, 2.33, 0.0, -2.33, 0.01, 2.41, 0.0, -2.41, -0.0, 2.33, 0.04, -2.33, -0.04, 2.34, 0.0, -2.34, -0.0, 2.34, -0.0, -2.34, 0.0, 2.34, 0.0, -2.34, -0.0, 2.34, 0.0, -2.34, 0.0, 2.34, -0.0, -2.34, -0.0, 2.35, -0.0, -2.32, 0.0, 2.36, 0.01, -2.38, 0.02, 2.22, -0.02, -2.37, 0.04, 2.26, -0.0, -2.37, -0.01], "structure": {"cell_A": [[3.071, 4.917, 0.0], [-7.871, 4.917, 0.0], [0.0, 0.0, 53.76]], "symbols": "O O Sc P O O O O Sc P O O O O Sc P O O O O Sc P O O O O Sc P O O O O Sc P O O O O Sc P O O O O Sc P O O O O Sc P O O O O Sc P O O O O Sc P O O O O Sc P O O O O Sc P O O O O Sc P O O O O Sc P O O O O Sc P O O Cr N Cr N Cr N Cr N Cr N Cr N Cr N Cr N Cr N Cr N Cr N Cr N Cr N Cr N Cr N Cr N Cr N Cr N Cr N Cr N Cr N Cr N Cr N Cr N Cr N Cr N Cr N Cr N Cr N Cr N Cr N Cr N Cr N Cr N Cr N Cr N Cr N Cr N Cr N Cr N Cr N Cr N Cr N Cr N Cr N Cr N Cr N Cr N Cr N Cr N Cr N Cr N Cr N Cr N Cr N Cr N Cr N Cr N Cr N Cr N Cr N Cr N Cr N Cr N Cr N Cr N", "substrate_atoms": 96, "positions_from_the_learned_potential_A": [[-3.62, 6.06, 6.61], [-1.17, 3.77, 6.6], [-5.14, 4.91, 7.63], [-1.2, 2.46, 7.39], [-4.88, 7.1, 8.28], [0.07, 2.74, 8.29], [-6.63, 5.27, 9.01], [1.83, 4.57, 9.02], [1.54, 2.46, 9.8], [3.07, 4.92, 9.85], [-0.18, 1.27, 10.69], [-4.62, 8.56, 10.68], [0.52, 3.65, 11.31], [-5.32, 6.19, 11.31], [-1.2, 2.46, 12.15], [-5.14, 4.92, 12.15], [-0.89, 4.54, 12.99], [-3.91, 5.3, 12.99], [-5.11, 7.76, 13.64], [0.31, 2.08, 13.64], [0.0, 0.0, 14.47], [1.54, 2.46, 14.47], [1.34, 3.73, 15.31], [-6.14, 6.11, 15.31], [-3.4, 6.11, 15.96], [-1.4, 3.73, 15.96], [-5.14, 4.92, 16.79], [-1.2, 2.46, 16.79], [-4.83, 7.0, 17.63], [0.03, 2.84, 17.63], [-6.64, 5.3, 18.28], [1.85, 4.54, 18.28], [1.54, 2.46, 19.11], [0.0, 0.0, 19.11], [-0.18, 1.26, 19.98], [-4.62, 8.57, 19.98], [0.51, 3.63, 20.63], [-5.31, 6.21, 20.63], [-1.2, 2.43, 21.43], [-5.14, 4.93, 21.44], [-0.88, 4.56, 22.31], [-3.91, 5.27, 22.3], [-5.06, 7.71, 23.01], [0.26, 2.12, 23.01], [-4.8, 9.83, 23.68], [1.53, 2.46, 23.85], [1.41, 3.81, 24.59], [-6.21, 6.03, 24.6], [-1.22, 1.14, 6.61], [-3.57, 8.69, 6.6], [0.33, 4.91, 7.63], [-3.6, 7.37, 7.39], [-2.48, 2.19, 8.28], [-2.33, 7.65, 8.29], [-1.16, 5.27, 9.01], [-3.65, 4.57, 9.02], [-3.94, 2.46, 9.8], [-2.4, 4.92, 9.85], [-2.58, 6.19, 10.69], [-2.22, 3.64, 10.68], [-4.95, 3.65, 11.31], [0.15, 6.19, 11.31], [-3.6, 7.38, 12.15], [0.34, 4.92, 12.15], [-6.36, 4.54, 12.99], [1.56, 5.3, 12.99], [-2.71, 2.84, 13.64], [-2.09, 7.0, 13.64], [-2.4, 4.92, 14.47], [-0.86, 7.38, 14.47], [-4.13, 3.73, 15.31], [-0.67, 6.11, 15.31], [-1.0, 1.19, 15.96], [-3.8, 8.64, 15.96], [0.34, 4.92, 16.79], [-3.6, 7.38, 16.79], [-2.43, 2.08, 17.63], [-2.37, 7.76, 17.63], [-1.17, 5.3, 18.28], [-3.63, 4.54, 18.28], [-0.86, 7.38, 19.11], [-2.4, 4.92, 19.11], [-2.58, 6.18, 19.99], [-2.22, 3.66, 19.99], [-4.95, 3.66, 20.6], [0.15, 6.17, 20.61], [-3.6, 7.4, 21.43], [0.34, 4.91, 21.44], [-6.39, 4.57, 22.26], [1.6, 5.27, 22.26], [-2.67, 2.66, 23.01], [-2.13, 7.17, 23.0], [-2.4, 4.92, 23.64], [-3.94, 2.46, 23.88], [-3.78, 3.75, 24.73], [-1.05, 6.1, 24.75], [-3.72, 2.82, 47.16], [-1.64, 3.23, 47.16], [-2.18, 5.28, 47.16], [-0.1, 5.69, 47.16], [-1.58, 3.32, 45.13], [-2.13, 5.37, 45.13], [-0.05, 5.78, 45.13], [-3.66, 2.91, 45.13], [-2.07, 5.46, 43.11], [0.01, 5.87, 43.11], [-3.61, 3.0, 43.11], [-1.53, 3.41, 43.11], [0.06, 5.96, 41.08], [-3.55, 3.09, 41.08], [-1.47, 3.5, 41.08], [-2.02, 5.55, 41.08], [-3.5, 3.18, 39.06], [-1.42, 3.59, 39.06], [-1.96, 5.64, 39.06], [0.12, 6.05, 39.06], [-1.36, 3.68, 37.04], [-1.9, 5.73, 37.04], [0.18, 6.14, 37.04], [-3.44, 3.27, 37.04], [-1.85, 5.82, 35.01], [0.23, 6.23, 35.01], [-3.38, 3.36, 35.01], [-1.3, 3.77, 35.01], [0.29, 6.32, 32.99], [-3.33, 3.45, 32.99], [-1.25, 3.86, 32.99], [-1.79, 5.91, 32.99], [-3.27, 3.54, 30.96], [-1.19, 3.95, 30.96], [-1.74, 6.0, 30.96], [0.34, 6.41, 30.96], [-1.14, 4.04, 28.94], [-1.68, 6.08, 28.94], [0.4, 6.49, 28.94], [-3.22, 3.63, 28.94], [1.0, 4.53, 26.91], [-2.62, 1.67, 26.91], [-0.54, 2.08, 26.91], [-1.08, 4.12, 26.91], [-6.34, 4.46, 47.16], [-4.26, 4.87, 47.16], [-4.81, 6.92, 47.16], [-2.73, 7.33, 47.16], [-4.21, 4.96, 45.13], [-4.75, 7.01, 45.13], [-2.67, 7.42, 45.13], [-6.29, 4.55, 45.13], [-4.69, 7.1, 43.11], [-2.62, 7.51, 43.11], [-6.23, 4.64, 43.11], [-4.15, 5.05, 43.11], [-2.56, 7.6, 41.08], [-6.17, 4.73, 41.08], [-4.1, 5.14, 41.08], [-4.64, 7.19, 41.08], [-6.12, 4.82, 39.06], [-4.04, 5.23, 39.06], [-4.58, 7.28, 39.06], [-2.5, 7.69, 39.06], [-3.98, 5.32, 37.04], [-4.53, 7.37, 37.04], [-2.45, 7.78, 37.04], [-6.06, 4.91, 37.04], [-4.47, 7.46, 35.01], [-2.39, 7.87, 35.01], [-6.01, 5.0, 35.01], [-3.93, 5.41, 35.01], [-2.34, 7.96, 32.99], [-5.95, 5.09, 32.99], [-3.87, 5.5, 32.99], [-4.42, 7.55, 32.99], [-5.9, 5.18, 30.96], [-3.82, 5.59, 30.96], [-4.36, 7.63, 30.96], [-2.28, 8.04, 30.96], [-3.76, 5.68, 28.94], [-4.31, 7.72, 28.94], [-2.23, 8.13, 28.94], [-5.84, 5.27, 28.94], [-1.63, 6.17, 26.91], [-5.24, 3.31, 26.91], [-3.16, 3.72, 26.91], [-3.71, 5.76, 26.91], [-1.09, 1.19, 47.16], [0.99, 1.6, 47.16], [0.44, 3.64, 47.16], [2.52, 4.05, 47.16], [1.04, 1.68, 45.13], [0.5, 3.73, 45.13], [2.58, 4.14, 45.13], [-1.04, 1.28, 45.13], [0.55, 3.82, 43.11], [2.63, 4.23, 43.11], [-0.98, 1.36, 43.11], [1.1, 1.77, 43.11], [2.69, 4.32, 41.08], [-0.93, 1.45, 41.08], [1.15, 1.86, 41.08], [0.61, 3.91, 41.08], [-0.87, 1.54, 39.06], [1.21, 1.95, 39.06], [0.66, 4.0, 39.06], [2.74, 4.41, 39.06], [1.26, 2.04, 37.04], [0.72, 4.09, 37.04], [2.8, 4.5, 37.04], [-0.82, 1.63, 37.04], [0.78, 4.18, 35.01], [2.85, 4.59, 35.01], [-0.76, 1.72, 35.01], [1.32, 2.13, 35.01], [2.91, 4.68, 32.99], [-0.71, 1.81, 32.99], [1.37, 2.22, 32.99], [0.83, 4.27, 32.99], [-0.65, 1.9, 30.96], [1.43, 2.31, 30.96], [0.89, 4.36, 30.96], [2.97, 4.77, 30.96], [1.49, 2.4, 28.94], [0.94, 4.45, 28.94], [3.02, 4.86, 28.94], [-0.59, 1.99, 28.94], [-4.25, 7.81, 26.91], [0.01, 0.03, 26.91], [-5.79, 5.35, 26.91], [1.54, 2.49, 26.91]], "relaxed_positions_A": [[-3.62, 6.06, 6.61], [-1.17, 3.77, 6.6], [-5.14, 4.91, 7.63], [-1.2, 2.46, 7.39], [-4.88, 7.1, 8.28], [0.07, 2.74, 8.29], [-6.63, 5.27, 9.01], [1.83, 4.57, 9.02], [1.54, 2.46, 9.8], [3.07, 4.92, 9.85], [-0.18, 1.27, 10.69], [-4.62, 8.56, 10.68], [0.52, 3.65, 11.31], [-5.32, 6.19, 11.31], [-1.2, 2.46, 12.15], [-5.14, 4.92, 12.15], [-0.89, 4.54, 12.99], [-3.91, 5.3, 12.99], [-5.11, 7.76, 13.64], [0.31, 2.08, 13.64], [0.0, 0.0, 14.47], [1.54, 2.46, 14.47], [1.34, 3.73, 15.31], [-6.14, 6.11, 15.31], [-3.4, 6.11, 15.96], [-1.4, 3.73, 15.96], [-5.14, 4.92, 16.79], [-1.2, 2.46, 16.79], [-4.83, 7.0, 17.63], [0.03, 2.84, 17.63], [-6.64, 5.3, 18.28], [1.85, 4.54, 18.28], [1.54, 2.46, 19.11], [0.0, 0.0, 19.11], [-0.19, 1.27, 19.95], [-4.61, 8.56, 19.95], [0.55, 3.61, 20.62], [-5.35, 6.22, 20.62], [-1.17, 2.42, 21.43], [-5.17, 4.93, 21.44], [-0.89, 4.54, 22.26], [-3.91, 5.3, 22.26], [-5.06, 7.77, 23.01], [0.26, 2.06, 23.01], [-4.8, 9.83, 23.9], [1.53, 2.45, 23.81], [1.27, 3.79, 24.52], [-6.08, 6.03, 24.52], [-1.22, 1.14, 6.61], [-3.57, 8.69, 6.6], [0.33, 4.91, 7.63], [-3.6, 7.37, 7.39], [-2.48, 2.19, 8.28], [-2.33, 7.65, 8.29], [-1.16, 5.27, 9.01], [-3.65, 4.57, 9.02], [-3.94, 2.46, 9.8], [-2.4, 4.92, 9.85], [-2.58, 6.19, 10.69], [-2.22, 3.64, 10.68], [-4.95, 3.65, 11.31], [0.15, 6.19, 11.31], [-3.6, 7.38, 12.15], [0.34, 4.92, 12.15], [-6.36, 4.54, 12.99], [1.56, 5.3, 12.99], [-2.71, 2.84, 13.64], [-2.09, 7.0, 13.64], [-2.4, 4.92, 14.47], [-0.86, 7.38, 14.47], [-4.13, 3.73, 15.31], [-0.67, 6.11, 15.31], [-1.0, 1.19, 15.96], [-3.8, 8.64, 15.96], [0.34, 4.92, 16.79], [-3.6, 7.38, 16.79], [-2.43, 2.08, 17.63], [-2.37, 7.76, 17.63], [-1.17, 5.3, 18.28], [-3.63, 4.54, 18.28], [-0.86, 7.38, 19.11], [-2.4, 4.92, 19.11], [-2.59, 6.19, 19.96], [-2.2, 3.64, 19.96], [-4.96, 3.68, 20.57], [0.16, 6.15, 20.57], [-3.63, 7.42, 21.43], [0.37, 4.9, 21.44], [-6.4, 4.55, 22.27], [1.59, 5.28, 22.27], [-2.67, 2.71, 22.89], [-2.13, 7.13, 22.89], [-2.4, 4.92, 23.63], [-3.93, 2.46, 23.73], [-3.86, 3.75, 24.57], [-0.94, 6.09, 24.57], [-3.71, 2.82, 46.9], [-1.63, 3.23, 46.9], [-2.18, 5.27, 46.9], [-0.1, 5.68, 46.9], [-1.58, 3.31, 44.88], [-2.12, 5.36, 44.88], [-0.04, 5.77, 44.88], [-3.66, 2.91, 44.88], [-2.07, 5.45, 42.85], [0.01, 5.86, 42.85], [-3.6, 2.99, 42.85], [-1.52, 3.4, 42.85], [0.07, 5.95, 40.83], [-3.55, 3.08, 40.83], [-1.47, 3.49, 40.83], [-2.01, 5.54, 40.83], [-3.49, 3.17, 38.81], [-1.41, 3.58, 38.81], [-1.96, 5.63, 38.81], [0.12, 6.04, 38.81], [-1.36, 3.67, 36.78], [-1.9, 5.72, 36.78], [0.18, 6.13, 36.78], [-3.44, 3.26, 36.78], [-1.84, 5.81, 34.76], [0.23, 6.22, 34.76], [-3.38, 3.35, 34.76], [-1.3, 3.76, 34.76], [0.29, 6.31, 32.73], [-3.32, 3.44, 32.73], [-1.25, 3.85, 32.73], [-1.79, 5.9, 32.73], [-3.28, 3.52, 30.68], [-1.19, 3.93, 30.68], [-1.74, 5.98, 30.68], [0.34, 6.39, 30.7], [-1.15, 4.04, 28.61], [-1.69, 6.05, 28.61], [0.42, 6.48, 28.64], [-3.22, 3.62, 28.62], [1.01, 4.4, 26.54], [-2.58, 1.67, 26.66], [-0.6, 2.12, 26.68], [-1.1, 4.08, 26.57], [-6.34, 4.46, 46.9], [-4.26, 4.86, 46.9], [-4.8, 6.91, 46.9], [-2.72, 7.32, 46.9], [-4.2, 4.95, 44.88], [-4.75, 7.0, 44.88], [-2.67, 7.41, 44.88], [-6.28, 4.54, 44.88], [-4.69, 7.09, 42.85], [-2.61, 7.5, 42.85], [-6.23, 4.63, 42.85], [-4.15, 5.04, 42.85], [-2.56, 7.59, 40.83], [-6.17, 4.72, 40.83], [-4.09, 5.13, 40.83], [-4.64, 7.18, 40.83], [-6.12, 4.81, 38.81], [-4.04, 5.22, 38.81], [-4.58, 7.27, 38.81], [-2.5, 7.68, 38.81], [-3.98, 5.31, 36.78], [-4.52, 7.36, 36.78], [-2.44, 7.77, 36.78], [-6.06, 4.9, 36.78], [-4.47, 7.45, 34.76], [-2.39, 7.86, 34.76], [-6.0, 4.99, 34.76], [-3.92, 5.4, 34.76], [-2.33, 7.95, 32.73], [-5.95, 5.08, 32.73], [-3.87, 5.49, 32.73], [-4.41, 7.54, 32.73], [-5.89, 5.16, 30.67], [-3.82, 5.57, 30.68], [-4.36, 7.62, 30.7], [-2.28, 8.03, 30.7], [-3.75, 5.66, 28.61], [-4.31, 7.7, 28.61], [-2.23, 8.14, 28.64], [-5.86, 5.24, 28.59], [-1.51, 6.17, 26.62], [-5.27, 3.25, 26.67], [-3.26, 3.71, 26.61], [-3.7, 5.77, 26.56], [-1.09, 1.18, 46.9], [0.99, 1.59, 46.9], [0.45, 3.64, 46.9], [2.52, 4.05, 46.9], [1.04, 1.68, 44.88], [0.5, 3.72, 44.88], [2.58, 4.13, 44.88], [-1.03, 1.27, 44.88], [0.56, 3.81, 42.85], [2.64, 4.22, 42.85], [-0.98, 1.36, 42.85], [1.1, 1.76, 42.85], [2.69, 4.31, 40.83], [-0.92, 1.44, 40.83], [1.16, 1.85, 40.83], [0.61, 3.9, 40.83], [-0.87, 1.53, 38.81], [1.21, 1.94, 38.81], [0.67, 3.99, 38.81], [2.75, 4.4, 38.81], [1.27, 2.03, 36.78], [0.72, 4.08, 36.78], [2.8, 4.49, 36.78], [-0.81, 1.62, 36.78], [0.78, 4.17, 34.76], [2.86, 4.58, 34.76], [-0.76, 1.71, 34.76], [1.32, 2.12, 34.76], [2.91, 4.67, 32.73], [-0.7, 1.8, 32.73], [1.38, 2.21, 32.73], [0.83, 4.26, 32.73], [-0.65, 1.89, 30.7], [1.43, 2.29, 30.72], [0.89, 4.34, 30.67], [2.97, 4.75, 30.64], [1.5, 2.41, 28.68], [0.94, 4.44, 28.59], [3.03, 4.85, 28.59], [-0.6, 1.93, 28.61], [-4.18, 7.75, 26.67], [-0.0, -0.01, 26.31], [-5.79, 5.44, 26.55], [1.53, 2.46, 26.75]], "largest_force_eV_per_A": 0.047}, "run_times": ["structure search with the learned potential PET-MAD and D3 (228 atoms): 794 s on 16 vCPUs (AMD EPYC).", "r²SCAN+rVV10 potentials and edges of a bulk crystal in our DFT code, 2 runs (4 to 12 atoms): 5 s each on 16 vCPUs (AMD EPYC).", "HSE06 band edges of a bulk crystal in our DFT code, 2 runs (4 to 12 atoms): 14 to 26 s each on 16 vCPUs (AMD EPYC, Intel Xeon).", "r²SCAN+rVV10 relaxation of a slab in our DFT code (228 atoms): 2,316 s on 60 vCPUs (AMD EPYC).", "r²SCAN+rVV10 single point of a slab in our DFT code (228 atoms): 182 s on 60 vCPUs (AMD EPYC).", "r²SCAN+rVV10 relaxation of a slab in our DFT code, 2 runs (96 to 132 atoms): 79 to 794 s each on 16 vCPUs (AMD EPYC).", "r²SCAN+rVV10 single point of a slab in our DFT code, 2 runs (96 to 132 atoms): 25 to 144 s each on 16 vCPUs (AMD EPYC, Intel Xeon)."]}